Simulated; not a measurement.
{"reaction": "SiH(N(CH3)2)3 + AlCl3 → SiHCl(N(CH3)2)2 + Al(N(CH3)2)Cl2", "what": "Exchange of ligands in the gas: N(CH3)2 on Si changes places with Cl on the Al of AlCl3.", "about": "One reaction of two uncharged molecules in the gas. The first is a precursor for atomic layer or chemical vapour deposition, a fragment of one or the product of its earlier exchanges, and the other a co-reactant, etchant, by-product or radical that it may meet. Such reactions run where doses overlap, and are only analogues of those on a surface. The reaction was listed by rule, so the same pair may react faster in another way, and its molecules may never have been made. Each is taken as a monomer, though some, such as BH3 and many of Al's, dimerise. Formulas show which atoms are joined, and no multiple bonds.", "method": {"program": "PySCF 2.15.1, in Gaussian basis sets with density fitting. Elements beyond Kr have scalar-relativistic core potentials, and lighter ones no relativity.", "search": "The learned potential OrbMol-v2 searched each molecule's shapes, conformers and spins. It sought the path from random guesses with the bonds half made, and by drawing the free molecules together, and followed each saddle down on both sides. Isomers of one complex are taken to interconvert freely.", "structures": "The lowest few forms of each molecule and the lowest path's saddles were relaxed in ωB97X-D3(BJ), in def2-TZVP with def2-SVP on C and H. So were that path's intermediates, and the reactants' complex and the deepest one where the potential binds them by over 34 kJ/mol, in one whole spin. That functional also gave the harmonic vibrations (by finite differences), the dipoles, the Mayer bond orders and the Hirshfeld charges, whose free atoms are spherical, spin-restricted Hartree–Fock ones.", "energies": "Single points on those structures in def2-TZVPD, with no counterpoise correction. ωB97M-V is the main method, and each molecule has the spin that is lowest in it. Open shells are unrestricted, and so is a singlet saddle, pair's complex or molecule with a partly filled d shell, where ωB97X-D3(BJ) finds that lower. Those states were tested for stability only in that functional, from which the others start. The d⁰ molecules of Cr, Ru and Os were tested too, unless a doubt says otherwise, but are taken as open shells only where all four functionals prefer that by 8 kJ/mol or more, since exact exchange favours it. Other singlet molecules are restricted and untested. r²SCAN has no exact exchange, and usually puts barriers too low. Spin–orbit coupling is left out, but for the levels of free O, OH and halogen atoms, which are from separate first-order PBE0 runs in our DFT code.", "thermal_terms": "Ideal gases at 1 bar, of rigid rotors with unscaled harmonic vibrations, each in one conformer. The entropy of modes under about 100 cm⁻¹ is damped by Grimme's formula. All the methods share these terms.", "rates": "Transition-state theory from the free reactants over each saddle, with Eckart's tunnelling. That is in series with their meeting, as hard spheres 5 Å across, and with the products' parting, by detailed balance with such a meeting (or for a single product, with its falling apart at kT/h). They're forward rates, in the limit of high pressure, with any complex in a steady state. An error of 10 kJ/mol changes one eightfold at 300 °C. The shared entropies' error can be tenfold too, and isn't in the spread."}, "known_errors": ["Against measurements on small molecules, ωB97M-V missed three of our five marks. Its reaction enthalpies are off by 7 kJ/mol on average (8%) in 27 cases with no transition metal, which passed, and by 20 (24%) in 14 with one, which missed. Its 16 rates of abstraction are off threefold on average, which passed. Its 12 other rates are off twentyfold, and their changes between like cases by 106%, which missed. The worst are its only two of transition metals: Ti(NMe2)4 with NH3 is ten million times too slow, for no known reason, and Fe(CO)4 with H2, which changes spin, 20,000 times too fast. Its 20 activation energies are off by 7 kJ/mol (42%), which missed. In that order CCSD(T), which lacks that Ti case, is off by 6%, 16%, elevenfold, eightfold and 21%. Four more cases have no calculated rate. Nearly all the rates are of silanes and germanes, and none is of Mo, W, Ru, Rh or Ir, nor of an exchange between centres, a silylation, an addition to an oxo or a transfer of O.", "In 47 random cases with a rate, most of them small, a separate search from other random starts gave one over ten times higher in 1 (2%), by 300,000 times, and over ten times lower in 2.", "DFT refines only the potential's lowest saddle for a stage, unless that fails. "], "molecules": {"SiH(N(CH3)2)3": {"spin": "singlet", "reacting_bonds": ["Si–N 1.72 Å, order 1.14"], "charges_e": ["Si +0.41"], "dipole_D": 1.03, "symmetry_number": 3}, "AlCl3": {"spin": "singlet", "reacting_bonds": ["Al–Cl 2.07 Å, order 1.27"], "charges_e": ["Al +0.54"], "dipole_D": 0.0, "symmetry_number": 6}, "SiHCl(N(CH3)2)2": {"spin": "singlet", "reacting_bonds": ["Si–Cl 2.08 Å, order 1.10"], "charges_e": ["Si +0.40"], "dipole_D": 2.28, "symmetry_number": 1}, "Al(N(CH3)2)Cl2": {"spin": "singlet", "reacting_bonds": ["Al–N 1.75 Å, order 1.25"], "charges_e": ["Al +0.55"], "dipole_D": 2.37, "symmetry_number": 2}}, "reaction_enthalpy_at_298_K_kJ_mol": {"ωB97M-V": 9.9, "PW6B95-D3(BJ)": 5.5, "PBE0-D3(BJ)": 7.0, "r²SCAN-D4": 7.6, "range": "4.4 kJ/mol, of values near zero", "signs": "agree"}, "of_which_zero_point_kJ_mol": 2.0, "reaction_entropy_at_298_K_J_mol_K": 18.6, "ωB97M-V_reaction_free_energy_at_1_bar_kJ_mol": {"100 °C": 3.0, "200 °C": 1.1, "300 °C": -0.7, "400 °C": -2.5}, "paths": [{"whole_spin": "singlet", "tries": 192, "path": "The lowest that one search found. A lower one may exist.", "another_search": "Those tries were in two searches, and the other's path is 3.8 powers of ten slower at 300 °C in ωB97M-V.", "stages": [{"no_barrier": "On the potential the free products can fall together into the reactants' complex with no barrier. ωB97X-D3(BJ) single points at 20 places on that approach, from +4 to -194 kJ/mol over those molecules in their lowest spins, show none over 4 kJ/mol, though one between two of them wouldn't show, and that functional and basis tend to bind more than ωB97M-V does."}], "lowest_complexes_found": [{"what": "the reactants' complex", "enthalpy_over_the_free_reactants_at_298_K_kJ_mol": {"ωB97M-V": -155.1, "PW6B95-D3(BJ)": -156.4, "PBE0-D3(BJ)": -151.2, "r²SCAN-D4": -146.6, "range": "9.8 kJ/mol, 6% of their mean size", "signs": "agree"}, "entropy_at_298_K_J_mol_K": -200.0, "parting": ["Si–N 1.85 Å, order 0.78", "Al–Cl 2.12 Å, order 1.08"], "forming": ["Si–Cl 3.70 Å, order 0.05", "Al–N 1.96 Å, order 0.65"], "charge_on_the_first_reactants_atoms_e": 0.32}]}], "rates": {"caution": "Some of these results are doubtful; see the notes after them.", "no_saddle": "The methods enter only by the reaction's free energy, so their agreement says nothing of the rate's error.", "°C": [100, 200, 300, 400], "log10_rate_constant_cm3_per_molecule_and_s": {"ωB97M-V": [-10.1, -9.9, -9.8, -9.7], "PW6B95-D3(BJ)": [-9.8, -9.7, -9.6, -9.6], "PBE0-D3(BJ)": [-9.9, -9.8, -9.7, -9.6], "r²SCAN-D4": [-9.9, -9.8, -9.7, -9.6], "range": [0.3, 0.2, 0.2, 0.1]}, "ωB97M-V_log10_chance_per_collision": [-0.6, -0.4, -0.3, -0.2], "ωB97M-V_limited_at_300_°C_by": "the reactants' meeting, so this is only a ceiling, and the need to line up can make the real rate far lower", "notes_on_the_results": {"caution": ["The other search's path has a saddle, whose enthalpy in ωB97M-V is -45 kJ/mol over the free reactants, and gives a log10 rate constant of -13.6 at 300 °C. The path here may go through as narrow a pass, whose entropy its ceiling leaves out, so the real rate may be as low as that."]}}, "doubts": ["Some of these results are doubtful; see the notes after them."], "notes_on_the_results": {"doubts": ["At 100 °C and 1 bar a complex's free energy in ωB97M-V is 80 kJ/mol under both the free reactants' and the products'. So once collisions have cooled it the pair can be held there, and the products may come far more slowly than this rate, which counts only free reactants.", "The other search's path has a saddle, whose enthalpy in ωB97M-V is -45 kJ/mol over the free reactants, and gives a log10 rate constant of -13.6 at 300 °C. The path here may go through as narrow a pass, whose entropy its ceiling leaves out, so the real rate may be as low as that."]}, "run_times": ["search over shapes, conformers and spins, with the learned potential OrbMol-v2 (29 atoms): 83 s on 16 vCPUs (AMD EPYC).", "ωB97X-D3(BJ) relaxations and vibrations, and single points in four functionals, in PySCF (29 atoms): 1,733 s on 16 vCPUs (AMD EPYC).", "search over shapes, conformers and spins, with the learned potential OrbMol-v2, 3 runs (4 to 21 atoms): 13 to 71 s each on 4 vCPUs (AMD EPYC).", "ωB97X-D3(BJ) relaxations and vibrations, and single points in four functionals, in PySCF (4 atoms): 68 s on 4 vCPUs (AMD EPYC).", "ωB97X-D3(BJ) relaxations and vibrations, and single points in four functionals, in PySCF, 2 runs (12 to 21 atoms): 352 to 2,112 s each on 8 vCPUs (AMD EPYC).", "search for a reaction's path, with the learned potential OrbMol-v2, 2 runs (33 atoms): 1,455 to 2,833 s each on 16 vCPUs (AMD EPYC).", "ωB97X-D3(BJ) saddle search and vibrations, and single points in four functionals, in PySCF (33 atoms): 3,371 s on 32 vCPUs (Intel Xeon).", "ωB97X-D3(BJ) relaxation of a complex, its vibrations, and single points in four functionals, in PySCF, 2 runs (33 atoms): 3,696 to 3,955 s each on 32 vCPUs (AMD EPYC).", "ωB97X-D3(BJ) single points along a path, in PySCF (33 atoms): 971 s on 32 vCPUs (AMD EPYC)."]}